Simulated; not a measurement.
{"material": "P-31m Ta₂N(10-10) on Pca2₁ HfO₂(100)", "family": "metals on semiconductors and insulators", "design": {"substrate": "HfO2 Pca2_1", "film": "Ta2N", "fit": 1}, "method": "One abrupt interface between two stoichiometric slabs in vacuum, at 0 K, with the film strained to the substrate. Indices are on the axes of each space group's standard setting. Each crystal was relaxed beforehand in r²SCAN+rVV10 in VASP. The learned potential PET-MAD ranked its faces and endings, and with D3 chose the arrangement, and but for magnetic metals and some other magnets set the film's thinning and inner displacements and each slab's far face, which DFT holds as they are. r²SCAN+rVV10 in our DFT code (PAW, 480 eV, dipole correction) relaxed up to 6 Å on each side of the interface, and the same atoms of each slab alone, for up to three pairs of endings. The values are those of the pair with the highest work of separation less the cost of its two cuts, which is the potential's less what the bare slabs gain in DFT. Band edges are those of the unstrained bulk crystals in HSE06, plus any spin–orbit shift from r²SCAN in VASP, lined up by the atoms' potentials in each slab's middle, and followed to the interface along any field there.", "check_against_measurements": {"summary": "The barriers were compared with published measurements on 249 pairs, whatever face was measured and with a pair's two barriers related by its measured gap, and were 0.45 eV off for electrons and 0.53 for holes (root mean square), with the largest misses on wide gaps. Their differences between two substrates under one metal beat predicting none, though for electrons only narrowly without the gaps of over 5 eV, but those between two metals on one substrate didn't: they were 0.44 eV off against 0.38, though 70% of those measured at 0.2 eV or more had the right sign. The works were compared with those of 62 pairs, mostly from liquid drops on ceramics or glass and then raised by 28% (the median by which the solid metals' calculated surface energies exceed their liquids' measured surface tensions), and were 0.76 J/m² too high on average, most of all on nitrides, SiC and diamond, and their differences were worse than predicting none (1.04 against 0.54 J/m²). The dipole is unchecked. Where two metals' barriers were calculated to differ by 0.65 eV or more, the measured difference was typically a third of that, so a ranking of metals is the calculation's, and may not hold in real contacts. The 25 electron barriers that were calculated at 0.6 eV or less, with 1.5 eV or more for holes, were 0.5 eV too low on average. About a fifth of the library was added after this comparison: most of its magnets, ordered alloys and semimetals, every crystal of over 24 atoms, and those with Pr, Nd or a noble gas. Eleven electron barriers with those metals, seven of them Cr's, were then 0.77 eV off, or 0.43 without Cr on BN, which was 2.2 eV too low. Three more were stopped unfinished.", "properties": {"electron barrier": {"bar": "missed, with an error in a change of substrate of 0.63 eV, against a bar of 0.40 and 1.31 for predicting no change", "least_change_taken_as_resolved": "0.65 eV"}, "hole barrier": {"bar": "missed, with an error in a change of substrate of 0.80 eV, against a bar of 0.40 and 1.71 for predicting no change", "least_change_taken_as_resolved": "0.8 eV"}}, "failed": {"a barrier's change between two metals on one substrate": "an error of 0.44 eV, against a bar of 0.40 and 0.38 for predicting no change", "work of separation": "an error in a change of 1.04 J/m², against a bar of 0.45 and 0.54 for predicting no change"}}, "known_limit": "Against measurements of liquid metals on crystals with a gap, this method's works of separation did worse than predicting no change. They are those of ideal, clean faces, and can be many times the measured ones, above all on diamond, SiC and nitrides.", "warnings": ["Nothing tests how far the two crystals would react in time, or whether this interface could be grown. Other faces, endings or oxygen contents can give very different values."], "caution": "Some of these results are doubtful; see the notes after them.", "substrate": {"formula": "HfO2", "space_group": "Pca2_1", "lattice_lengths_A": [5.223, 5.015, 5.037], "face": "(100)", "cells_in_the_ending": 1, "outer_planes_before_relaxing": "O, O at 0.5 Å, Hf at 1.1 Å, Hf at 1.4 Å (the cut goes through a plane of O₂, and leaves it partly filled, with O)", "on_the_relaxed_bare_face": "each element's outermost atom lies at a depth of 0.0 Å for O and 0.9 Å for Hf", "hse06_gap_eV": 6.04, "r2scan_rvv10_gap_without_spin_orbit_coupling_eV": 4.95, "spin_orbit_coupling_included": true, "bare_ionisation_energy_eV": 8.79, "bare_electron_affinity_eV": 2.75}, "film": {"formula": "Ta2N", "space_group": "P-31m", "lattice_lengths_A": [5.279, 5.279, 4.923], "face": "(10-10)", "cells_in_the_ending": 1, "outer_planes_before_relaxing": "Ta₂N, Ta₂N at 1.5 Å", "on_the_relaxed_bare_face": "each element's outermost atom lies at a depth of 0.0 Å for N and 0.2 Å for Ta", "note": "The lattice lengths are the unstrained crystal's, and the bare levels the strained film's.", "bare_work_function_eV": 4.22}, "fit": "1 cell of Ta₂N(10-10) on 1 of HfO₂(100), with [0001] along [010], in 25.3 Å² and 69 atoms; the film is strained by +1.9% and −4.6% in the plane and +1.1% along its normal", "values": {"electron_barrier_eV": 1.8, "hole_barrier_eV": 4.24, "work_of_separation_J_per_m2": 3.33, "shortest_distance_across_A": 2.08, "interface_dipole_eV": -0.33}, "standard_errors": {}, "definitions": {"electron_barrier_eV": "The substrate's conduction edge less the Fermi level.", "hole_barrier_eV": "The Fermi level less the substrate's valence edge.", "work_of_separation_J_per_m2": "The energy to part the interface into two relaxed slabs, with the film still strained.", "shortest_distance_across_A": "The shortest distance between an atom of the substrate and one of the film.", "interface_dipole_eV": "How far joining raises the film's levels against the substrate's, from where a common vacuum level puts them."}, "search": ["the learned potential PET-MAD, with D3's dispersion, relaxed 32 placings, and has a work of separation of 3.39 J/m² for this one", "HfO₂ ends, before relaxing and in one cell of its face, in O, O at 0.5 Å, Hf at 1.1 Å, Hf at 1.4 Å (the cut goes through a plane of O₂, and leaves it partly filled, with O)", "Ta₂N ends, before relaxing and in one cell of its face, in Ta₂N, Ta₂N at 1.5 Å"], "other_endings": [], "bonding": "shortest distance across 2.08 Å (Ta–O, the film's atom first); contacts within 1.17 times their covalent radii and 0.7 Å of both atoms' shortest: Ta–O 11.9 per nm² at 2.08–2.20 Å, N–Hf 4.0 per nm² at 2.46 Å", "structure": {"cell_A": [[5.015, 0.0, 0.0], [0.0, 5.037, 0.0], [0.0, 0.0, 44.8]], "symbols": "O O Hf Hf O O O O Hf Hf O O O O Hf Hf O O O O Hf Hf O O O O Hf Hf O O O O Hf Hf O O O O Hf Hf O O Ta Ta N Ta Ta N Ta Ta N Ta Ta N Ta Ta N Ta Ta N Ta Ta N Ta Ta N Ta Ta N", "substrate_atoms": 42, "positions_from_the_learned_potential_A": [[0.01, 3.82, 6.63], [2.46, 1.13, 6.82], [1.2, 2.53, 7.57], [3.79, 4.99, 7.75], [2.72, 3.43, 8.43], [0.08, 1.29, 8.68], [0.11, 3.79, 9.22], [2.74, 0.84, 9.56], [3.82, 2.52, 10.16], [1.18, 5.01, 10.48], [2.18, 3.27, 11.05], [4.83, 1.26, 11.47], [4.82, 3.77, 11.78], [2.15, 0.69, 12.27], [1.17, 2.52, 12.79], [3.85, 0.0, 13.13], [2.87, 3.21, 13.65], [0.2, 1.26, 14.18], [0.2, 3.78, 14.34], [2.87, 0.69, 14.88], [3.85, 2.52, 15.4], [1.17, 0.0, 15.74], [2.15, 3.21, 16.26], [4.81, 1.26, 16.79], [4.81, 3.78, 16.95], [2.15, 0.69, 17.49], [1.17, 2.52, 18.01], [3.85, 0.0, 18.35], [2.87, 3.21, 18.87], [0.19, 1.26, 19.41], [0.2, 3.78, 19.62], [2.84, 0.73, 20.12], [3.83, 2.51, 20.62], [1.17, 0.01, 20.96], [2.18, 3.27, 21.55], [4.86, 1.27, 21.97], [4.79, 3.79, 22.3], [2.22, 0.77, 22.77], [1.14, 2.49, 23.22], [3.85, 0.01, 23.65], [2.67, 3.42, 24.32], [0.13, 1.25, 24.52], [1.68, 4.32, 38.01], [3.86, 2.57, 38.01], [2.77, 0.93, 38.17], [4.02, 0.07, 36.59], [1.51, 1.78, 36.59], [0.26, 3.44, 36.66], [4.05, 2.62, 35.06], [1.48, 4.27, 35.06], [2.77, 0.93, 35.04], [1.49, 1.76, 33.51], [4.05, 0.09, 33.51], [2.77, 3.45, 33.54], [4.02, 2.61, 31.98], [1.51, 4.28, 31.98], [0.26, 0.93, 31.98], [4.05, 0.08, 30.44], [1.48, 1.77, 30.44], [2.77, 3.45, 30.41], [1.46, 4.31, 28.9], [4.08, 2.58, 28.89], [2.77, 0.93, 28.92], [3.97, 0.05, 27.35], [1.58, 1.82, 27.37], [0.26, 3.44, 27.32], [4.0, 2.58, 25.85], [1.48, 4.36, 25.88], [2.76, 0.9, 25.76]], "relaxed_positions_A": [[0.01, 3.82, 6.63], [2.46, 1.13, 6.82], [1.2, 2.53, 7.57], [3.79, 4.99, 7.75], [2.72, 3.43, 8.43], [0.08, 1.29, 8.68], [0.11, 3.79, 9.22], [2.74, 0.84, 9.56], [3.82, 2.52, 10.16], [1.18, 5.01, 10.48], [2.18, 3.27, 11.05], [4.83, 1.26, 11.47], [4.82, 3.77, 11.78], [2.15, 0.69, 12.27], [1.17, 2.52, 12.79], [3.85, 0.0, 13.13], [2.87, 3.21, 13.65], [0.2, 1.26, 14.18], [0.2, 3.78, 14.34], [2.87, 0.69, 14.88], [3.85, 2.52, 15.4], [1.17, 0.0, 15.74], [2.15, 3.21, 16.26], [4.81, 1.26, 16.79], [4.81, 3.78, 16.95], [2.15, 0.69, 17.49], [1.17, 2.52, 18.01], [3.85, 0.0, 18.35], [2.87, 3.21, 18.87], [0.19, 1.26, 19.37], [0.2, 3.78, 19.62], [2.85, 0.71, 20.11], [3.85, 2.51, 20.64], [1.18, -0.01, 20.98], [2.18, 3.24, 21.54], [4.87, 1.25, 21.92], [4.8, 3.78, 22.3], [2.18, 0.69, 22.8], [1.14, 2.48, 23.24], [3.81, -0.06, 23.69], [2.74, 3.27, 24.33], [-0.03, 1.35, 24.41], [1.73, 4.16, 38.08], [3.91, 2.4, 38.09], [2.82, 0.76, 38.24], [4.07, -0.09, 36.66], [1.57, 1.61, 36.66], [0.31, 3.28, 36.73], [4.11, 2.45, 35.14], [1.53, 4.1, 35.13], [2.82, 0.76, 35.11], [1.54, 1.59, 33.58], [4.1, -0.07, 33.59], [2.82, 3.28, 33.61], [4.07, 2.45, 32.05], [1.57, 4.11, 32.05], [0.32, 0.76, 32.05], [4.11, -0.08, 30.5], [1.53, 1.61, 30.5], [2.82, 3.28, 30.47], [1.53, 4.13, 28.96], [4.12, 2.43, 28.95], [2.83, 0.76, 29.01], [4.06, -0.07, 27.4], [1.61, 1.61, 27.42], [0.3, 3.27, 27.39], [4.03, 2.44, 25.91], [1.57, 4.16, 25.96], [2.8, 0.74, 25.78]], "largest_force_eV_per_A": 0.048}, "notes_on_the_results": {"warnings": ["HfO₂'s bare levels, and so the dipole, are those of its partly filled plane, and may be far from a real surface's. So may the line-up, where the crystals hardly bond."]}, "run_times": ["structure search with the learned potential PET-MAD and D3 (69 atoms): 172 s on 16 vCPUs (Intel Xeon).", "r²SCAN+rVV10 potentials and edges of a bulk crystal in our DFT code (12 atoms): 10 s on 16 vCPUs (Intel Xeon).", "HSE06 band edges of a bulk crystal in our DFT code (12 atoms): 11 s on 16 vCPUs (AMD EPYC).", "r²SCAN+rVV10 relaxation of a slab in our DFT code, 3 runs (27 to 69 atoms): 35 to 284 s each on 16 vCPUs (AMD EPYC, Intel Xeon).", "r²SCAN+rVV10 single point of a slab in our DFT code, 3 runs (27 to 69 atoms): 18 to 84 s each on 16 vCPUs (AMD EPYC)."]}